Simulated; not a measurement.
{"formula": "AuGa5Te8", "space_group": "P-42m", "property": "orbital make-up of the electronic states", "method": {"name": "r²SCAN+rVV10, with Löwdin's projections of the states", "program": "our DFT code", "known_error": "In our tests on 61 crystals, our DFT code and VASP agreed within 0.05 eV on a centre and 1 point on a share nine times in ten, but another choice of orbitals often changes a share by 10 to 60% of itself, and typically moves a centre by 0.1 eV, or by 0.3 for an early metal's d and 0.7 for a metal's p."}, "notes": ["Our DFT code projects the states on free atoms' orbitals, made orthogonal by Löwdin's method, and our own script averages over energy, so counts and shares are approximate.", "A shell's centre is the mean energy of the middle 80% of its filled states, over all its element's atoms, and its marks are the means around their 10% and 90% points. Its count includes its share of the bonds, so a formally empty shell has one too.", "Energies are from the valence-band top, and states are counted down to −12 eV, or −17 for Ga 4s, Ga 4p, Te 5s and Te 5p. A shell may have gaps between its marks, so its centre is a mean and needn't be a level. Weight in a distant band can pull a mark far out, and the centre too.", "The shares of the highest filled and the lowest empty state are means over any states that are degenerate with them. Those within 0.3 eV can differ, since a flatter band nearby can outweigh that state.", "The rest of the states lies in shells that aren't named, such as most elements' outer s, or in no orbital, as between the atoms. Most metals' empty p shells aren't projected on, so their neighbours' counts and shares take in part of that weight.", "These states are calculated without spin–orbit coupling, which would split Au 5d and Te 5p.", "The remaining notes are on the crystal's structure and ground state.", "Without spin–orbit coupling, a narrow gap in r²SCAN+rVV10 of a compound of Sb, Te, Hg or Tl can be too wide as well as too narrow.", "With spin–orbit coupling a gap in r²SCAN+rVV10 is usually too narrow, so it needn't be nearer the real one than the gap without."], "caution": "The crystal's structure or ground state is in some doubt; see the notes after the results.", "values": {"filled_shells": {"Au 5d": {"electrons_per_atom": 9.8, "centre_eV": -3.8, "lower_mark_eV": -4.8, "upper_mark_eV": -1.5}, "Ga 4s": {"electrons_per_atom": 1.2, "centre_eV": -7.47, "lower_mark_eV": -12.4, "upper_mark_eV": -4.3}, "Ga 4p": {"electrons_per_atom": 1.9, "centre_eV": null, "lower_mark_eV": null, "upper_mark_eV": -2.0}, "Te 5s": {"electrons_per_atom": 1.7, "centre_eV": -11.54, "lower_mark_eV": -12.7, "upper_mark_eV": -6.6}, "Te 5p": {"electrons_per_atom": 4.2, "centre_eV": -3.12, "lower_mark_eV": -6.2, "upper_mark_eV": -1.0}}, "shares_within_0.3_eV_of_the_valence_band_top_percent": {"Te 5p": 80, "Au 5d": 11, "Ga 4p": 4, "Ga 4s": 1, "Te 5s": 1, "the rest": 3}, "shares_within_0.3_eV_of_the_conduction_band_bottom_percent": {"Te 5p": 44, "Ga 4s": 33, "Ga 4p": 8, "Te 5s": 5, "Au 5d": 3, "the rest": 7}, "shares_of_the_highest_filled_state_percent": {"Te 5p": 81, "Au 5d": 11, "Ga 4s": 2, "Ga 4p": 2, "Te 5s": 1, "the rest": 3}, "shares_of_the_lowest_empty_state_percent": {"Ga 4s": 42, "Te 5p": 38, "Te 5s": 11, "Au 5d": 2, "the rest": 8}}, "structure": {"cell": {"a": 5.917, "c": 12.151}, "sites": [["Au", "1a", 0, 0, 0], ["Ga", "1b", 0.5, 0.5, 0.5], ["Ga", "4m", 0, 0.5, 0.2492], ["Te", "4n", 0.23, 0.23, 0.3867], ["Te", "4n", 0.2715, 0.2715, 0.8783]], "relaxed_in": "r²SCAN+rVV10", "starting_structure": "a guess, made by putting other elements into a structure that a learned potential had relaxed, and scaling its cell"}, "ground_state": {"method": "r²SCAN+rVV10", "program": "our DFT code", "energy_above_hull_meV_per_atom": 9, "magnetic_order": "none"}, "notes_on_the_results": {"notes": ["Part of Ga 4p lies far down, among the s bands, which pull its lower mark down to −11.9 eV, and can pull its centre too, which comes out at −5.16 eV, so neither is given as a value.", "The remaining notes are on the crystal's structure and ground state.", "Another structure of this formula, one built by analogy with a form of AgIn₅Te₈, in space group C2, lies 5 meV per atom below the crystal."]}, "run_times": {"this_property": ["Our DFT code, r²SCAN+rVV10 single point with density of states (14 atoms, 75 k-points, 500-point k-mesh for the density of states): 45 s on 16 vCPUs (AMD EPYC)."]}}